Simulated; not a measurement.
{"series": "The ideal strength of wurtzite crystals in tension along [0 0 0 1]", "what_changes": "the crystal", "about": "These values are gathered from the members' own records, and the series may have further members that aren't given here. A pair of members is compared in the methods that have both. The methods disagree on it if two put it in opposite orders, each by more than any stated margin, and it's otherwise too close to tell if one is within that margin. Signs are counted likewise. A percentage is null where the mean size is within the margin. Agreement between methods doesn't show that they're right.", "quantities": [{"quantity": "the peak stress, in GPa", "methods_and_checks": ["The ideal strength is the first peak of the true stress against the engineering strain, along a path that keeps the cell's periodicity and the symmetry that the load leaves. It is an upper bound for a crystal with no defects, and real ones usually fail far below it. Each functional followed its own path in VASP 6.6.1 (a patched build), but any value of HSE06's is an estimate from a single point. On the cases calculated so far, the main method missed its check against published measurements, most of them taken from abstracts or at second hand: the limit in tension should be at least the strength of the best whiskers, nanowires and sheets, and was 2.4 times that at the median of 31 axes. But it was over 10% below in 5, mostly fcc metals along [1 1 0], whose measurements are themselves doubtful. Over all, the order was right in 84% of the pairs whose measurements differ by over 30%."], "members": [{"member": "wurtzite BeO", "r2SCAN": 31.2, "PBEsol": 33.5, "RPBE": 25.8, "HSE06": 32.6}, {"member": "wurtzite BN", "r2SCAN": 54.1, "PBEsol": 60.5, "RPBE": 50.8, "HSE06": 62.5}, {"member": "wurtzite AlN", "r2SCAN": 42.7, "PBEsol": 41.1, "RPBE": 35.5, "HSE06": 42.6}, {"member": "wurtzite SiC", "r2SCAN": 48.2, "PBEsol": 48.2, "RPBE": 42.9, "HSE06": 51.1}, {"member": "wurtzite ZnO", "r2SCAN": 28.0, "PBEsol": 27.2, "RPBE": 17.3, "HSE06": 25.7}, {"member": "wurtzite ZnS", "r2SCAN": 12.9, "PBEsol": 13.4, "RPBE": 8.55, "HSE06": 11.9}, {"member": "wurtzite GaN", "r2SCAN": 34.6, "PBEsol": 33.6, "RPBE": 26.1, "HSE06": 34.8}, {"member": "wurtzite GaP", "r2SCAN": 16.4, "PBEsol": 16.2, "RPBE": 12.5, "HSE06": 16.5}, {"member": "wurtzite CdS", "r2SCAN": 10.7, "PBEsol": 11.0, "RPBE": 6.62, "HSE06": 10.0}, {"member": "wurtzite CdSe", "r2SCAN": 8.61, "PBEsol": 8.92, "RPBE": 5.32, "HSE06": 8.07}, {"member": "wurtzite InN", "r2SCAN": 25.0, "PBEsol": 24.6, "RPBE": 18.2, "HSE06": 25.3}, {"member": "wurtzite InP", "r2SCAN": 12.6, "PBEsol": 12.6, "RPBE": 9.28, "HSE06": 12.6}], "agreement": {"margin": 0.2, "all methods": {"on_each_member's_sign": {"agree": 12, "disagree": 0}, "on_each_pair's_order": {"agree": 63, "disagree": 2, "too_close_to_tell": 1}}, "PBEsol against r2SCAN": {"on_each_member's_sign": {"agree": 12, "disagree": 0}, "on_each_pair's_order": {"agree": 65, "disagree": 0, "too_close_to_tell": 1}, "mean_difference": 0.484, "mean_absolute_difference_as_percent_of_the_mean_size": 4.2, "mean_absolute_difference_in_changes_between_members_as_percent_of_their_mean_size": 10.9}, "RPBE against r2SCAN": {"on_each_member's_sign": {"agree": 12, "disagree": 0}, "on_each_pair's_order": {"agree": 64, "disagree": 2}, "mean_difference": -5.51, "mean_absolute_difference_as_percent_of_the_mean_size": 20.4, "mean_absolute_difference_in_changes_between_members_as_percent_of_their_mean_size": 14.5}, "HSE06 against r2SCAN": {"on_each_member's_sign": {"agree": 12, "disagree": 0}, "on_each_pair's_order": {"agree": 65, "disagree": 1}, "mean_difference": 0.722, "mean_absolute_difference_as_percent_of_the_mean_size": 5.5, "mean_absolute_difference_in_changes_between_members_as_percent_of_their_mean_size": 14.3}}}, {"quantity": "the strain at the peak, in per cent", "methods_and_checks": ["The ideal strength is the first peak of the true stress against the engineering strain, along a path that keeps the cell's periodicity and the symmetry that the load leaves. It is an upper bound for a crystal with no defects, and real ones usually fail far below it. Each functional followed its own path in VASP 6.6.1 (a patched build), but any value of HSE06's is an estimate from a single point. On the cases calculated so far, the main method missed its check against published measurements, most of them taken from abstracts or at second hand: the limit in tension should be at least the strength of the best whiskers, nanowires and sheets, and was 2.4 times that at the median of 31 axes. But it was over 10% below in 5, mostly fcc metals along [1 1 0], whose measurements are themselves doubtful. Over all, the order was right in 84% of the pairs whose measurements differ by over 30%."], "members": [{"member": "wurtzite BeO", "r2SCAN": 10.0, "PBEsol": 10.9, "RPBE": 9.4}, {"member": "wurtzite BN", "r2SCAN": 8.8, "PBEsol": 10.0, "RPBE": 8.8}, {"member": "wurtzite AlN", "r2SCAN": 15.8, "PBEsol": 16.4, "RPBE": 15.0}, {"member": "wurtzite SiC", "r2SCAN": 15.0, "PBEsol": 15.0, "RPBE": 15.0}, {"member": "wurtzite ZnO", "r2SCAN": 16.6, "PBEsol": 16.5, "RPBE": 12.5}, {"member": "wurtzite ZnS", "r2SCAN": 13.3, "PBEsol": 14.1, "RPBE": 11.0}, {"member": "wurtzite GaN", "r2SCAN": 13.4, "PBEsol": 13.9, "RPBE": 12.5}, {"member": "wurtzite GaP", "r2SCAN": 15.0, "PBEsol": 15.0, "RPBE": 13.8}, {"member": "wurtzite CdS", "r2SCAN": 16.9, "PBEsol": 17.5, "RPBE": 13.1}, {"member": "wurtzite CdSe", "r2SCAN": 16.5, "PBEsol": 16.8, "RPBE": 12.5}, {"member": "wurtzite InN", "r2SCAN": 16.3, "PBEsol": 16.5, "RPBE": 14.2}, {"member": "wurtzite InP", "r2SCAN": 16.0, "PBEsol": 16.7, "RPBE": 15.0}], "agreement": {"margin": 2.0, "all methods": {"on_each_member's_sign": {"agree": 12, "disagree": 0}, "on_each_pair's_order": {"agree": 25, "disagree": 0, "too_close_to_tell": 41}}, "PBEsol against r2SCAN": {"on_each_member's_sign": {"agree": 12, "disagree": 0}, "on_each_pair's_order": {"agree": 32, "disagree": 0, "too_close_to_tell": 34}, "mean_difference": 0.475, "mean_absolute_difference_as_percent_of_the_mean_size": 3.4, "mean_absolute_difference_in_changes_between_members_as_percent_of_their_mean_size": 16.6}, "RPBE against r2SCAN": {"on_each_member's_sign": {"agree": 12, "disagree": 0}, "on_each_pair's_order": {"agree": 25, "disagree": 0, "too_close_to_tell": 41}, "mean_difference": -1.73, "mean_absolute_difference_as_percent_of_the_mean_size": 12.0, "mean_absolute_difference_in_changes_between_members_as_percent_of_their_mean_size": 60.7}}}]}